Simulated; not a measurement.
{"material": "Fm-3m PbS(100) on P4/nmm BaZrN₂(001)", "family": "junctions of semiconductors and insulators", "design": {"substrate": "BaZrN2", "film": "PbS", "fit": 1}, "method": "One abrupt interface between two stoichiometric slabs in vacuum, at 0 K, with the film strained to the substrate. Indices are on the axes of each space group's standard setting. Each crystal was relaxed beforehand in r²SCAN+rVV10 in VASP. The learned potential PET-MAD ranked its faces and endings, and with D3 chose the arrangement, and but for magnetic metals and some other magnets set the film's thinning and inner displacements and each slab's far face, which DFT holds as they are. r²SCAN+rVV10 in our DFT code (PAW, 480 eV, dipole correction) relaxed up to 6 Å on each side of the interface, and the same atoms of each slab alone, for up to three pairs of endings. The values are those of the pair with the highest work of separation less the cost of its two cuts, which is the potential's less what the bare slabs gain in DFT. Band edges are those of the unstrained bulk crystals in HSE06, plus any spin–orbit shift, lined up by the atoms' potentials in each slab's middle, and followed to the interface along any field there. The spin–orbit shifts of PbS are HSE06's own, on that build. They're how far the whole zone's edges move, against the mean potential, when the coupling is turned on. The spin–orbit shifts of BaZrN₂ are from r²SCAN in VASP.", "check_against_measurements": {"summary": "The valence offsets were compared with published measurements on 103 pairs, whatever face was measured, and the conduction offsets on 40, many of them derived from measured gaps. They were 0.91 and 0.93 eV off (root mean square). Half of the valence offsets were within 0.38 eV, but 19 missed by over 1 eV, and the worst by 3.9 eV. Sorted afterwards, those with a face that is said to be made neutral by a partly filled plane, or with a warning of a field, did no better than predicting no change, and those with a gap of over 6 eV were about 1.2 eV off. The work and the dipole are unchecked. About a fifth of the library was added after this comparison: most of its magnets, ordered alloys and semimetals, every crystal of over 24 atoms, and those with Pr, Nd or a noble gas.", "properties": {"valence offset": {"bar": "missed, with a mean error in a change of 0.92 eV, against a bar of 0.35 and 1.76 for predicting no change", "least_change_taken_as_resolved": "0.95 eV"}, "conduction offset": {"bar": "missed, with a mean error in a change of 0.70 eV, against a bar of 0.35 and 1.42 for predicting no change", "least_change_taken_as_resolved": "0.95 eV"}}}, "known_limit": "Our DFT code often warns that a k-mesh, which is shifted off Γ, lacks the crystal's symmetry. For 107 bulk crystals with that warning, the HSE06 gaps were within 0.1 eV of VASP's. Its effect on the slabs is untested.", "warnings": ["Nothing tests how far the two crystals would react in time, or whether this interface could be grown. Other faces, endings or oxygen contents can give very different values."], "caution": "Some of these results are doubtful; see the notes after them.", "substrate": {"formula": "BaZrN2", "space_group": "P4/nmm", "lattice_lengths_A": [4.163, 4.163, 8.362], "face": "(001)", "cells_in_the_ending": 1, "outer_planes_before_relaxing": "BaN, Zr at 2.2 Å, N₂ at 2.9 Å", "on_the_relaxed_bare_face": "each element's outermost atom lies at a depth of 0.0 Å for Ba, 0.3 Å for N and 2.2 Å for Zr", "hse06_gap_eV": 1.98, "r2scan_rvv10_gap_without_spin_orbit_coupling_eV": 1.43, "spin_orbit_coupling_included": true, "bare_ionisation_energy_eV": 2.72, "bare_electron_affinity_eV": 0.74}, "film": {"formula": "PbS", "space_group": "Fm-3m", "lattice_lengths_A": [5.944, 5.944, 5.944], "face": "(100)", "cells_in_the_ending": 1, "outer_planes_before_relaxing": "PbS, PbS at 3.0 Å", "on_the_relaxed_bare_face": "each element's outermost atom lies at a depth of 0.0 Å for Pb and 0.1 Å for S", "note": "The lattice lengths are the unstrained crystal's, and the bare levels the strained film's.", "hse06_gap_eV": 0.3, "r2scan_rvv10_gap_without_spin_orbit_coupling_eV": 0.59, "spin_orbit_coupling_included": true, "bare_ionisation_energy_eV": 4.34, "bare_electron_affinity_eV": 4.04}, "fit": "1 cell of PbS(100) on 1 of BaZrN₂(001), with [01-1] along [100], in 17.3 Å² and 40 atoms; the film is strained by −1.0% and −1.0% in the plane and +0.5% along its normal", "values": {"valence_offset_eV": 0.99, "conduction_offset_eV": -0.69, "work_of_separation_J_per_m2": 1.04, "shortest_distance_across_A": 2.9, "interface_dipole_eV": 2.61, "alignment": "straddling (type I), with the lower conduction edge in PbS and the higher valence edge in PbS"}, "standard_errors": {}, "definitions": {"valence_offset_eV": "The film's valence edge less the substrate's.", "conduction_offset_eV": "The film's conduction edge less the substrate's.", "work_of_separation_J_per_m2": "The energy to part the interface into two relaxed slabs, with the film still strained.", "shortest_distance_across_A": "The shortest distance between an atom of the substrate and one of the film.", "interface_dipole_eV": "How far joining raises the film's levels against the substrate's, from where a common vacuum level puts them."}, "search": ["the learned potential PET-MAD, with D3's dispersion, relaxed 32 placings, and has a work of separation of 0.99 J/m² for this one", "BaZrN₂ ends, before relaxing and in one cell of its face, in BaN, Zr at 2.2 Å, N₂ at 2.9 Å", "PbS ends, before relaxing and in one cell of its face, in PbS, PbS at 3.0 Å"], "other_endings": [], "bonding": "shortest distance across 2.90 Å (Pb–N, the film's atom first); contacts within 1.17 times their covalent radii and 0.7 Å of both atoms' shortest: S–Ba 5.8 per nm² at 2.96 Å", "structure": {"cell_A": [[4.163, 0.0, 0.0], [0.0, 4.163, 0.0], [0.0, 0.0, 60.48]], "symbols": "Ba N Zr N N Zr N Ba Ba N Zr N N Zr N Ba Ba N Zr N N Zr N Ba Pb S Pb S Pb S Pb S Pb S Pb S Pb S Pb S", "substrate_atoms": 24, "positions_from_the_learned_potential_A": [[0.01, 2.08, 7.0], [2.08, 4.16, 7.35], [2.08, 4.16, 9.32], [0.0, 4.16, 10.06], [2.08, 2.08, 10.06], [4.16, 2.08, 10.78], [0.0, 2.08, 12.77], [2.08, 0.0, 12.95], [0.0, 2.08, 15.5], [2.08, 0.0, 15.68], [2.08, 0.0, 17.67], [0.0, 0.0, 18.41], [2.08, 2.08, 18.41], [0.0, 2.08, 19.14], [0.0, 2.08, 21.13], [2.08, 0.0, 21.32], [0.0, 2.08, 23.86], [2.08, 0.0, 24.04], [2.08, 0.01, 26.03], [4.16, 0.01, 26.76], [2.08, 2.09, 26.76], [4.16, 2.09, 27.5], [0.0, 2.1, 29.47], [2.08, 0.0, 29.69], [2.07, 0.01, 53.48], [4.15, 2.1, 53.42], [4.15, 2.09, 50.64], [2.07, 0.01, 50.69], [2.07, 0.01, 47.53], [4.15, 2.09, 47.53], [4.15, 2.09, 44.54], [2.07, 0.01, 44.54], [2.07, 0.01, 41.56], [4.15, 2.09, 41.56], [4.15, 2.09, 38.57], [2.07, 0.01, 38.57], [2.08, 0.01, 35.6], [4.16, 2.09, 35.5], [4.16, 2.09, 32.49], [2.08, 0.01, 32.68]], "relaxed_positions_A": [[0.01, 2.08, 7.0], [2.08, 4.16, 7.35], [2.08, 4.16, 9.32], [0.0, 4.16, 10.06], [2.08, 2.08, 10.06], [4.16, 2.08, 10.78], [0.0, 2.08, 12.77], [2.08, 0.0, 12.95], [0.0, 2.08, 15.5], [2.08, 0.0, 15.68], [2.08, 0.0, 17.67], [0.0, 0.0, 18.41], [2.08, 2.08, 18.41], [0.0, 2.08, 19.14], [0.0, 2.08, 21.13], [2.08, 0.0, 21.32], [0.0, 2.08, 23.86], [2.08, 0.0, 24.04], [2.08, 0.0, 26.03], [4.16, 0.0, 26.77], [2.08, 2.08, 26.77], [4.16, 2.08, 27.51], [-0.0, 2.09, 29.49], [2.08, -0.0, 29.64], [2.08, 0.01, 53.38], [4.16, 2.09, 53.33], [4.16, 2.09, 50.54], [2.08, 0.01, 50.59], [2.08, 0.01, 47.44], [4.16, 2.09, 47.44], [4.16, 2.09, 44.45], [2.08, 0.01, 44.45], [2.08, 0.01, 41.46], [4.16, 2.09, 41.46], [4.16, 2.09, 38.47], [2.08, 0.01, 38.47], [2.08, 0.01, 35.52], [4.16, 2.09, 35.45], [4.16, 2.09, 32.39], [2.08, 0.01, 32.61]], "largest_force_eV_per_A": 0.063}, "notes_on_the_results": {"warnings": ["Spin–orbit coupling may close or invert PbS's gap, so its edges may be out by a few tenths of an eV.", "The comparison with measurements had no search of the whole zone, and took every spin–orbit shift from r²SCAN, so it doesn't test how the edges of PbS are found here."]}, "run_times": ["structure search with the learned potential PET-MAD and D3 (40 atoms): 122 s on 16 vCPUs (AMD EPYC).", "r²SCAN+rVV10 potentials and edges of a bulk crystal in our DFT code, 2 runs (2 to 8 atoms): 4 to 5 s each on 16 vCPUs (AMD EPYC).", "HSE06 band edges of a bulk crystal in our DFT code, 2 runs (2 to 8 atoms): 8 to 23 s each on 16 vCPUs (AMD EPYC).", "r²SCAN+rVV10 relaxation of a slab in our DFT code, 3 runs (16 to 40 atoms): 30 to 194 s each on 16 vCPUs (AMD EPYC, Intel Xeon).", "r²SCAN+rVV10 single point of a slab in our DFT code, 3 runs (16 to 40 atoms): 16 to 86 s each on 16 vCPUs (Intel Xeon).", "HSE06 band edges of BaZrN₂, at listed points and over the zone, in our DFT code (8 atoms): 10 s on 16 vCPUs (AMD EPYC).", "HSE06 band edges of PbS, at listed points and over the zone, in our DFT code (2 atoms): 9 s on 16 vCPUs (AMD EPYC).", "HSE06 band edges of PbS over the zone, without and with spin–orbit coupling, each started from r²SCAN, in our DFT code (2 atoms): 54 s on 16 vCPUs (Intel Xeon)."]}